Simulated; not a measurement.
{"material": "P-4m2 HgCdTe₂(112) [zincblende (110)] on Pnma GeS(001)", "family": "junctions of semiconductors and insulators", "design": {"substrate": "GeS", "film": "HgCdTe2", "fit": 1}, "method": "One abrupt interface between two stoichiometric slabs in vacuum, at 0 K, with the film strained to the substrate. Indices are on the axes of each space group's standard setting. Each crystal was relaxed beforehand in r²SCAN+rVV10 in VASP. The learned potential PET-MAD ranked its faces and endings, and with D3 chose the arrangement, and but for magnetic metals and some other magnets set the film's thinning and inner displacements and each slab's far face, which DFT holds as they are. r²SCAN+rVV10 in our DFT code (PAW, 480 eV, dipole correction) relaxed up to 6 Å on each side of the interface, and the same atoms of each slab alone, for up to three pairs of endings. The values are those of the pair with the highest work of separation less the cost of its two cuts, which is the potential's less what the bare slabs gain in DFT. Band edges are those of the unstrained bulk crystals in HSE06, plus any spin–orbit shift from r²SCAN in VASP, lined up by the atoms' potentials in each slab's middle, and followed to the interface along any field there.", "check_against_measurements": {"summary": "The valence offsets were compared with published measurements on 103 pairs, whatever face was measured, and the conduction offsets on 40, many of them derived from measured gaps. They were 0.91 and 0.93 eV off (root mean square). Half of the valence offsets were within 0.38 eV, but 19 missed by over 1 eV, and the worst by 3.9 eV. Sorted afterwards, those with a face that is said to be made neutral by a partly filled plane, or with a warning of a field, did no better than predicting no change, and those with a gap of over 6 eV were about 1.2 eV off. The work and the dipole are unchecked. About a fifth of the library was added after this comparison: most of its magnets, ordered alloys and semimetals, every crystal of over 24 atoms, and those with Pr, Nd or a noble gas.", "properties": {"valence offset": {"bar": "missed, with a mean error in a change of 0.92 eV, against a bar of 0.35 and 1.76 for predicting no change", "least_change_taken_as_resolved": "0.95 eV"}, "conduction offset": {"bar": "missed, with a mean error in a change of 0.70 eV, against a bar of 0.35 and 1.42 for predicting no change", "least_change_taken_as_resolved": "0.95 eV"}}}, "warnings": ["Spin–orbit coupling may close or invert HgCdTe₂'s gap, which these edges don't allow for, so they may be out by a few tenths of an eV.", "HgCdTe₂ is a small ordered cell, which stands for a crystal whose mixed atoms are usually disordered. Its gap and band edges may differ from a random one's by a few tenths of an eV.", "Nothing tests how far the two crystals would react in time, or whether this interface could be grown. Other faces, endings or oxygen contents can give very different values."], "caution": "Some of these results are doubtful; see the notes after them.", "substrate": {"formula": "GeS", "space_group": "Pnma", "lattice_lengths_A": [10.519, 3.602, 4.409], "face": "(001)", "cells_in_the_ending": 1, "outer_planes_before_relaxing": "Ge, S₂ at 1.6 Å, Ge at 2.2 Å", "on_the_relaxed_bare_face": "each element's outermost atom lies at a depth of 0.0 Å for Ge and 1.2 Å for S", "hse06_gap_eV": 1.69, "r2scan_rvv10_gap_without_spin_orbit_coupling_eV": 1.3, "spin_orbit_coupling_included": true, "bare_ionisation_energy_eV": 5.11, "bare_electron_affinity_eV": 3.42}, "film": {"formula": "HgCdTe2", "space_group": "P-4m2", "lattice_lengths_A": [4.609, 4.609, 6.555], "face": "(112)", "cells_in_the_ending": 1, "outer_planes_before_relaxing": "HgCdTe₂, HgCdTe₂ at 2.3 Å", "on_the_relaxed_bare_face": "each element's outermost atom lies at a depth of 0.0 Å for Te, 0.9 Å for Cd and 0.9 Å for Hg", "note": "The lattice lengths are the unstrained crystal's, and the bare levels the strained film's.", "hse06_gap_eV": 0.43, "r2scan_rvv10_gap_without_spin_orbit_coupling_eV": 0.29, "spin_orbit_coupling_included": true, "bare_ionisation_energy_eV": 5.11, "bare_electron_affinity_eV": 4.68}, "fit": "2 cells of HgCdTe₂(112) on 3 of GeS(001), with [02-1] along [010], in 113.7 Å² and 200 atoms; the film is strained by −1.3% and −4.5% in the plane and +2.9% along its normal", "values": {"valence_offset_eV": -0.09, "conduction_offset_eV": -1.34, "work_of_separation_J_per_m2": 0.21, "shortest_distance_across_A": 2.78, "interface_dipole_eV": -0.08, "alignment": "between types I and II, as the two valence edges are nearly level"}, "standard_errors": {"valence_offset_eV": 0.2, "conduction_offset_eV": 0.2, "interface_dipole_eV": 0.2}, "definitions": {"valence_offset_eV": "The film's valence edge less the substrate's.", "conduction_offset_eV": "The film's conduction edge less the substrate's.", "work_of_separation_J_per_m2": "The energy to part the interface into two relaxed slabs, with the film still strained.", "shortest_distance_across_A": "The shortest distance between an atom of the substrate and one of the film.", "interface_dipole_eV": "How far joining raises the film's levels against the substrate's, from where a common vacuum level puts them.", "standard_errors": "Rough allowances for tied endings, a field in a slab, charge in r²SCAN's bands or a semimetal's gap on the k-mesh. They aren't statistical, and leave out the method's own error."}, "search": ["the learned potential PET-MAD, with D3's dispersion, relaxed 32 placings, and has a work of separation of 0.20 J/m² for this one", "GeS ends, before relaxing and in one cell of its face, in Ge, S₂ at 1.6 Å, Ge at 2.2 Å", "HgCdTe₂ ends, before relaxing and in one cell of its face, in HgCdTe₂, HgCdTe₂ at 2.3 Å", "HgCdTe₂'s indices are on its ordered cell's axes, and its (112) is the (110) face of its parent zincblende"], "other_endings": [], "bonding": "shortest distance across 2.78 Å (Cd–Ge, the film's atom first); contacts within 1.17 times their covalent radii and 0.7 Å of both atoms' shortest: Cd–Ge 0.9 per nm² at 2.78 Å", "structure": {"cell_A": [[-10.806, 0.0, 0.0], [-3.602, -10.519, 0.0], [0.0, 0.0, 60.48]], "symbols": "Ge S S Ge Ge S S Ge Ge S S Ge Ge S S Ge Ge S S Ge Ge S S Ge Ge S S Ge Ge S S Ge Ge S S Ge Ge S S Ge Ge S S Ge Ge S S Ge Ge S S Ge Ge S S Ge Ge S S Ge Ge S S Ge Ge S S Ge Ge S S Ge Ge S S Ge Ge S S Ge Ge S S Ge Ge S S Ge Ge S S Ge Ge S S Ge Ge S S Ge Ge S S Ge Ge S S Ge Ge S S Ge Ge S S Ge Ge S S Ge Te Hg Cd Te Te Hg Cd Te Te Hg Cd Te Te Hg Cd Te Te Hg Cd Te Te Hg Cd Te Te Hg Cd Te Te Hg Cd Te Te Hg Cd Te Te Hg Cd Te Te Hg Cd Te Te Hg Cd Te Te Hg Cd Te Te Hg Cd Te Te Hg Cd Te Te Hg Cd Te Te Hg Cd Te Te Hg Cd Te Te Hg Cd Te Te Hg Cd Te", "substrate_atoms": 120, "positions_from_the_learned_potential_A": [[-8.1, -10.05, 7.03], [-9.9, -9.04, 8.3], [-8.1, -1.59, 8.32], [-9.91, -6.6, 8.79], [-9.9, -1.27, 9.91], [-8.11, -6.89, 10.37], [-9.9, -3.63, 10.5], [-8.1, -9.26, 11.1], [-8.1, -3.94, 12.09], [-9.9, -8.91, 12.69], [-8.1, -1.59, 12.8], [-9.91, -6.56, 13.34], [-9.91, -1.3, 14.39], [-8.1, -6.85, 14.94], [-9.91, -3.66, 15.0], [-8.1, -9.22, 15.55], [-8.1, -3.96, 16.6], [-9.91, -8.92, 17.14], [-8.1, -1.59, 17.2], [-9.91, -6.56, 17.75], [-9.91, -1.3, 18.8], [-8.1, -6.85, 19.35], [-9.91, -3.66, 19.41], [-8.1, -9.22, 19.96], [-8.1, -3.96, 21.0], [-9.91, -8.92, 21.55], [-8.1, -1.59, 21.61], [-9.91, -6.56, 22.16], [-9.91, -1.3, 23.21], [-8.1, -6.86, 23.76], [-9.93, -3.64, 23.84], [-8.09, -9.21, 24.47], [-8.1, -3.97, 25.46], [-9.87, -8.9, 26.05], [-8.14, -1.58, 26.09], [-9.92, -6.52, 26.61], [-9.88, -1.34, 27.75], [-8.1, -6.78, 28.28], [-9.86, -3.77, 28.15], [-8.0, -4.63, 29.25], [-4.5, -10.05, 7.03], [-6.3, -9.04, 8.3], [-4.5, -1.59, 8.32], [-6.31, -6.6, 8.79], [-6.3, -1.27, 9.91], [-4.5, -6.89, 10.37], [-6.3, -3.63, 10.5], [-4.5, -9.26, 11.1], [-4.5, -3.94, 12.09], [-6.3, -8.91, 12.69], [-4.5, -1.59, 12.8], [-6.3, -6.56, 13.34], [-6.3, -1.3, 14.39], [-4.5, -6.85, 14.94], [-6.3, -3.66, 15.0], [-4.5, -9.22, 15.55], [-4.5, -3.96, 16.6], [-6.3, -8.92, 17.14], [-4.5, -1.59, 17.2], [-6.3, -6.56, 17.75], [-6.3, -1.3, 18.8], [-4.5, -6.85, 19.35], [-6.3, -3.66, 19.41], [-4.5, -9.22, 19.96], [-4.5, -3.96, 21.0], [-6.3, -8.92, 21.55], [-4.5, -1.59, 21.61], [-6.3, -6.56, 22.16], [-6.3, -1.3, 23.21], [-4.51, -6.86, 23.76], [-6.29, -3.64, 23.86], [-4.51, -9.21, 24.48], [-4.48, -3.98, 25.45], [-6.31, -8.91, 26.1], [-4.46, -1.61, 26.15], [-6.27, -6.53, 26.66], [-6.33, -1.31, 27.68], [-4.5, -6.86, 28.3], [-6.29, -3.73, 27.97], [-4.55, -4.8, 29.61], [-11.7, -10.05, 7.03], [-13.5, -9.04, 8.3], [-0.9, -1.59, 8.32], [-2.7, -6.6, 8.79], [-2.7, -1.27, 9.91], [-11.71, -6.89, 10.37], [-2.7, -3.63, 10.5], [-11.7, -9.26, 11.1], [-11.7, -3.94, 12.09], [-13.5, -8.91, 12.69], [-0.9, -1.59, 12.8], [-2.7, -6.56, 13.34], [-2.7, -1.3, 14.39], [-11.71, -6.85, 14.94], [-2.7, -3.66, 15.0], [-11.71, -9.22, 15.55], [-11.71, -3.96, 16.6], [-13.51, -8.92, 17.14], [-0.9, -1.59, 17.2], [-2.7, -6.56, 17.75], [-2.7, -1.3, 18.8], [-11.71, -6.85, 19.35], [-2.7, -3.66, 19.41], [-11.71, -9.22, 19.96], [-11.71, -3.96, 21.0], [-13.51, -8.92, 21.55], [-0.9, -1.59, 21.61], [-2.7, -6.56, 22.16], [-2.7, -1.3, 23.21], [-11.71, -6.85, 23.76], [-2.69, -3.65, 23.84], [-11.71, -9.21, 24.47], [-11.71, -4.0, 25.44], [-13.53, -8.89, 26.06], [-0.92, -1.65, 26.23], [-2.71, -6.52, 26.66], [-2.72, -1.36, 27.81], [-11.7, -6.95, 28.16], [-2.73, -3.78, 28.41], [-11.68, -4.85, 29.5], [-10.25, -7.37, 53.45], [-4.07, -4.53, 52.56], [-11.24, -1.88, 52.54], [-6.71, -4.7, 53.4], [-10.16, -3.62, 50.72], [-10.89, -6.39, 50.92], [-7.37, -3.65, 50.87], [-2.92, -6.22, 50.72], [-6.55, -4.84, 48.41], [-10.98, -2.26, 48.41], [-3.78, -4.9, 48.41], [-10.18, -7.49, 48.41], [-2.96, -6.16, 46.04], [-7.39, -3.59, 46.03], [-10.99, -6.22, 46.04], [-10.19, -3.55, 46.03], [-10.18, -7.48, 43.66], [-3.8, -4.91, 43.65], [-11.0, -2.28, 43.66], [-6.6, -4.87, 43.65], [-10.19, -3.54, 41.28], [-11.01, -6.23, 41.28], [-7.41, -3.61, 41.28], [-3.0, -6.19, 41.28], [-6.6, -4.87, 38.91], [-11.02, -2.29, 38.9], [-3.82, -4.93, 38.9], [-10.22, -7.52, 38.9], [-3.0, -6.19, 36.53], [-7.43, -3.62, 36.52], [-11.03, -6.25, 36.53], [-10.23, -3.58, 36.52], [-10.18, -7.83, 34.35], [-7.35, -0.2, 33.9], [-11.19, -2.13, 34.35], [-6.63, -4.91, 34.1], [-10.38, -3.21, 31.91], [-10.74, -5.7, 32.82], [-7.56, -3.63, 31.79], [-6.68, -0.98, 31.34], [-3.04, -2.11, 53.45], [-11.28, -9.79, 52.56], [-7.64, -7.14, 52.54], [-13.91, -9.96, 53.4], [-6.55, -8.88, 50.72], [-3.68, -1.13, 50.92], [-3.76, -8.91, 50.87], [-6.52, -0.96, 50.72], [-13.76, -10.1, 48.41], [-7.38, -7.52, 48.41], [-10.98, -10.16, 48.41], [-2.97, -2.23, 48.41], [-6.57, -0.9, 46.04], [-3.79, -8.84, 46.03], [-3.79, -0.96, 46.04], [-6.59, -8.81, 46.03], [-2.97, -2.22, 43.66], [-11.0, -10.17, 43.65], [-7.4, -7.54, 43.66], [-13.8, -10.13, 43.65], [-6.59, -8.8, 41.28], [-3.81, -0.97, 41.28], [-3.81, -8.87, 41.28], [-6.61, -0.93, 41.28], [-13.8, -10.12, 38.91], [-7.42, -7.55, 38.9], [-11.02, -10.19, 38.9], [-3.02, -2.26, 38.9], [-6.61, -0.93, 36.53], [-3.83, -8.87, 36.52], [-3.83, -0.99, 36.53], [-6.63, -8.84, 36.52], [-3.14, -2.32, 34.17], [-3.82, -5.14, 34.0], [-7.38, -7.62, 34.07], [-13.73, -10.1, 34.18], [-6.75, -8.61, 31.48], [-4.05, -0.56, 32.25], [-4.13, -8.52, 32.26], [-2.68, -6.24, 31.71]], "relaxed_positions_A": [[-8.1, -10.05, 7.03], [-9.9, -9.04, 8.3], [-8.1, -1.59, 8.32], [-9.91, -6.6, 8.79], [-9.9, -1.27, 9.91], [-8.11, -6.89, 10.37], [-9.9, -3.63, 10.5], [-8.1, -9.26, 11.1], [-8.1, -3.94, 12.09], [-9.9, -8.91, 12.69], [-8.1, -1.59, 12.8], [-9.91, -6.56, 13.34], [-9.91, -1.3, 14.39], [-8.1, -6.85, 14.94], [-9.91, -3.66, 15.0], [-8.1, -9.22, 15.55], [-8.1, -3.96, 16.6], [-9.91, -8.92, 17.14], [-8.1, -1.59, 17.2], [-9.91, -6.56, 17.75], [-9.91, -1.3, 18.8], [-8.1, -6.85, 19.35], [-9.91, -3.66, 19.41], [-8.1, -9.22, 19.96], [-8.1, -3.96, 21.0], [-9.91, -8.92, 21.55], [-8.1, -1.59, 21.61], [-9.91, -6.56, 22.16], [-9.91, -1.3, 23.21], [-8.1, -6.86, 23.75], [-9.92, -3.65, 23.85], [-8.08, -9.2, 24.46], [-8.1, -3.97, 25.44], [-9.87, -8.89, 26.05], [-8.13, -1.56, 26.04], [-9.92, -6.52, 26.58], [-9.87, -1.37, 27.71], [-8.1, -6.77, 28.27], [-9.85, -3.8, 28.06], [-7.98, -4.62, 29.2], [-4.5, -10.05, 7.03], [-6.3, -9.04, 8.3], [-4.5, -1.59, 8.32], [-6.31, -6.6, 8.79], [-6.3, -1.27, 9.91], [-4.5, -6.89, 10.37], [-6.3, -3.63, 10.5], [-4.5, -9.26, 11.1], [-4.5, -3.94, 12.09], [-6.3, -8.91, 12.69], [-4.5, -1.59, 12.8], [-6.3, -6.56, 13.34], [-6.3, -1.3, 14.39], [-4.5, -6.85, 14.94], [-6.3, -3.66, 15.0], [-4.5, -9.22, 15.55], [-4.5, -3.96, 16.6], [-6.3, -8.92, 17.14], [-4.5, -1.59, 17.2], [-6.3, -6.56, 17.75], [-6.3, -1.3, 18.8], [-4.5, -6.85, 19.35], [-6.3, -3.66, 19.41], [-4.5, -9.22, 19.96], [-4.5, -3.96, 21.0], [-6.3, -8.92, 21.55], [-4.5, -1.59, 21.61], [-6.3, -6.56, 22.16], [-6.3, -1.3, 23.21], [-4.5, -6.86, 23.75], [-6.29, -3.65, 23.86], [-4.52, -9.2, 24.47], [-4.49, -4.0, 25.42], [-6.3, -8.89, 26.09], [-4.45, -1.6, 26.1], [-6.26, -6.53, 26.65], [-6.31, -1.34, 27.62], [-4.49, -6.87, 28.3], [-6.27, -3.77, 27.87], [-4.55, -4.79, 29.53], [-11.7, -10.05, 7.03], [-13.5, -9.04, 8.3], [-0.9, -1.59, 8.32], [-2.7, -6.6, 8.79], [-2.7, -1.27, 9.91], [-11.71, -6.89, 10.37], [-2.7, -3.63, 10.5], [-11.7, -9.26, 11.1], [-11.7, -3.94, 12.09], [-13.5, -8.91, 12.69], [-0.9, -1.59, 12.8], [-2.7, -6.56, 13.34], [-2.7, -1.3, 14.39], [-11.71, -6.85, 14.94], [-2.7, -3.66, 15.0], [-11.71, -9.22, 15.55], [-11.71, -3.96, 16.6], [-13.51, -8.92, 17.14], [-0.9, -1.59, 17.2], [-2.7, -6.56, 17.75], [-2.7, -1.3, 18.8], [-11.71, -6.85, 19.35], [-2.7, -3.66, 19.41], [-11.71, -9.22, 19.96], [-11.71, -3.96, 21.0], [-13.51, -8.92, 21.55], [-0.9, -1.59, 21.61], [-2.7, -6.56, 22.16], [-2.7, -1.3, 23.21], [-11.71, -6.85, 23.76], [-2.69, -3.66, 23.83], [-11.71, -9.2, 24.47], [-11.71, -4.02, 25.41], [-13.53, -8.9, 26.05], [-0.92, -1.64, 26.18], [-2.71, -6.54, 26.63], [-2.72, -1.39, 27.76], [-11.7, -6.96, 28.13], [-2.72, -3.83, 28.3], [-11.66, -4.88, 29.41], [-10.26, -7.34, 53.41], [-4.09, -4.5, 52.52], [-11.25, -1.85, 52.5], [-6.72, -4.67, 53.36], [-10.17, -3.59, 50.68], [-10.9, -6.36, 50.88], [-7.38, -3.62, 50.83], [-2.93, -6.19, 50.68], [-6.57, -4.81, 48.38], [-10.99, -2.23, 48.37], [-3.79, -4.87, 48.37], [-10.19, -7.46, 48.37], [-2.98, -6.13, 46.0], [-7.4, -3.56, 45.99], [-11.01, -6.19, 46.0], [-10.2, -3.52, 45.99], [-10.19, -7.45, 43.62], [-3.81, -4.88, 43.61], [-11.02, -2.26, 43.62], [-6.61, -4.84, 43.61], [-10.2, -3.51, 41.24], [-11.02, -6.2, 41.24], [-7.42, -3.58, 41.24], [-3.02, -6.16, 41.24], [-6.61, -4.84, 38.87], [-11.03, -2.26, 38.86], [-3.83, -4.9, 38.87], [-10.23, -7.49, 38.86], [-3.02, -6.16, 36.49], [-7.44, -3.59, 36.48], [-11.05, -6.22, 36.49], [-10.24, -3.55, 36.48], [-10.21, -7.78, 34.3], [-7.34, -0.2, 33.85], [-11.2, -2.1, 34.3], [-6.66, -4.89, 34.06], [-10.4, -3.15, 31.85], [-10.83, -5.65, 32.79], [-7.59, -3.58, 31.75], [-6.66, -0.95, 31.31], [-3.06, -2.08, 53.41], [-11.29, -9.76, 52.52], [-7.65, -7.11, 52.5], [-13.92, -9.93, 53.36], [-6.57, -8.85, 50.68], [-3.69, -1.1, 50.88], [-3.78, -8.88, 50.83], [-6.54, -0.93, 50.68], [-13.77, -10.07, 48.38], [-7.39, -7.49, 48.37], [-11.0, -10.13, 48.37], [-2.99, -2.2, 48.37], [-6.58, -0.87, 46.0], [-3.8, -8.82, 45.99], [-3.8, -0.93, 46.0], [-6.6, -8.78, 45.99], [-2.99, -2.19, 43.62], [-11.01, -10.14, 43.61], [-7.41, -7.52, 43.62], [-13.81, -10.1, 43.61], [-6.6, -8.77, 41.24], [-3.82, -0.94, 41.24], [-3.82, -8.84, 41.24], [-6.62, -0.91, 41.24], [-13.81, -10.1, 38.87], [-7.43, -7.52, 38.86], [-11.04, -10.16, 38.87], [-3.03, -2.23, 38.86], [-6.62, -0.9, 36.49], [-3.84, -8.85, 36.48], [-3.84, -0.96, 36.49], [-6.64, -8.81, 36.48], [-3.15, -2.35, 34.17], [-3.85, -5.19, 33.93], [-7.42, -7.6, 34.02], [-13.72, -10.08, 34.17], [-6.75, -8.62, 31.46], [-4.04, -0.56, 32.29], [-4.15, -8.52, 32.25], [-2.71, -6.24, 31.63]], "largest_force_eV_per_A": 0.028}, "notes_on_the_results": {"warnings": ["In r²SCAN's narrower gaps the two crystals' bands overlap, so charge that passes between them may make the offsets too small.", "The joined cell has rearranged, moving an atom of Hg in HgCdTe₂ by 1.2 Å, and another search could end elsewhere."]}, "run_times": ["structure search with the learned potential PET-MAD and D3 (200 atoms): 329 s on 16 vCPUs (Intel Xeon).", "r²SCAN+rVV10 potentials and edges of a bulk crystal in our DFT code, 2 runs (4 to 8 atoms): 4 to 6 s each on 16 vCPUs (AMD EPYC, Intel Xeon).", "HSE06 band edges of a bulk crystal in our DFT code, 2 runs (4 to 8 atoms): 6 to 8 s each on 16 vCPUs (AMD EPYC).", "r²SCAN+rVV10 relaxation of a slab in our DFT code, 3 runs (80 to 200 atoms): 120 to 1,150 s each on 16 vCPUs (AMD EPYC, Intel Xeon).", "r²SCAN+rVV10 single point of a slab in our DFT code, 3 runs (80 to 200 atoms): 55 to 269 s each on 16 vCPUs (AMD EPYC)."]}